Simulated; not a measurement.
{"formula": "NiPdAs", "space_group": "Pnma", "property": "orbital make-up of the electronic states", "method": {"name": "r²SCAN, with Löwdin's projections of the states", "program": "our DFT code", "known_error": "In our tests on 61 crystals, our DFT code and VASP agreed within 0.05 eV on a centre and 1 point on a share nine times in ten, but another choice of orbitals often changes a share by 10 to 60% of itself, and typically moves a centre by 0.1 eV, or by 0.3 for an early metal's d and 0.7 for a metal's p."}, "notes": ["Our DFT code projects the states on free atoms' orbitals, made orthogonal by Löwdin's method, and our own script averages over energy, so counts and shares are approximate.", "A shell's centre is the mean energy of the middle 80% of its filled states, over all its element's atoms, and its marks are the means around their 10% and 90% points. Its count includes its share of the bonds, so a formally empty shell has one too.", "Energies are from the Fermi level, and states are counted down to −12 eV, or −17 for As 4s and As 4p. A shell may have gaps between its marks, so its centre is a mean and needn't be a level. Weight in a distant band can pull a mark far out, and the centre too.", "Densities of states are of both spins, and are converged to about 5%, except beside narrow peaks and in dips. Those at the Fermi level are averaged over about 0.1 eV, so beside a steep edge they take in its tail.", "The rest of the states lies in shells that aren't named, such as most elements' outer s, or in no orbital, as between the atoms. Most metals' empty p shells aren't projected on, so their neighbours' counts and shares take in part of that weight."], "values": {"filled_shells": {"Ni 3d": {"electrons_per_atom": 8.8, "centre_eV": -2.13, "lower_mark_eV": -4.2, "upper_mark_eV": -0.8}, "Pd 4d": {"electrons_per_atom": 9.2, "centre_eV": -3.08, "lower_mark_eV": -5.2, "upper_mark_eV": -1.3}, "As 4s": {"electrons_per_atom": 1.7, "centre_eV": -11.98, "lower_mark_eV": -13.0, "upper_mark_eV": -5.6}, "As 4p": {"electrons_per_atom": 3.6, "centre_eV": -4.65, "lower_mark_eV": -6.7, "upper_mark_eV": -1.2}}, "states_at_the_fermi_level_per_eV_per_atom": 0.57, "mean_states_per_eV_per_atom_in_ranges_from_the_fermi_level": {"−1.5 to 0 eV": 0.98, "−0.3 to 0 eV": 0.58, "0 to 0.3 eV": 0.55, "0 to 1.5 eV": 0.39}, "shares_at_the_fermi_level_percent": {"Ni 3d": 39, "As 4p": 27, "Pd 4d": 21, "As 4s": 4, "the rest": 9}, "states_at_the_fermi_level_per_eV_per_atom_of_its_element": {"Ni 3d": 0.67, "Pd 4d": 0.36, "As 4s": 0.07, "As 4p": 0.45}}, "structure": {"cell": {"a": 8.106, "b": 3.537, "c": 5.899}, "sites": [["Ni", "4c", 0.1128, 0.25, 0.0148], ["Pd", "4c", 0.4157, 0.25, 0.8528], ["As", "4c", 0.3426, 0.25, 0.2673]], "relaxed_in": "r²SCAN", "starting_structure": "a guess, made by putting other elements into another crystal's structure, and relaxing or resizing it with learned potentials"}, "ground_state": {"method": "r²SCAN", "program": "our DFT code", "energy_above_hull_meV_per_atom": 0, "magnetic_order": "none"}, "notes_on_the_results": {"notes": ["Within 1.5 eV of the Fermi level the density of states, per eV and atom and averaged over about 0.1 eV, is highest (2.11) at the lower end of that range. Within 1.5 eV of the Fermi level it is lowest (0.25) at +0.50 eV."]}, "run_times": {"this_property": ["Our DFT code, r²SCAN single point with density of states (12 atoms, 300 k-points, 1,672-point k-mesh for the density of states): 58 s on 16 vCPUs (Intel Xeon)."]}}